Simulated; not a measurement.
{"property": "segregation of a dopant, solute or vacancy to a planar fault", "host": "Cu", "host_structure": "fcc", "fault": "top of the slip by 1/2[1 -1 0] on (1 1 0)", "guest": "Al on a site of Cu", "series": ["Guests on sites of Cu at the top of the slip by 1/2[1 -1 0] on (1 1 0) in fcc Cu"], "definition": "A segregation energy is that of the cell with the guest at a site, less that with it at the reference, 10.8 Å from the fault's middle. A negative one means that the fault binds the guest. The crystal has slipped by 0.50 of the vector, where its energy is highest, so a negative one lowers the barrier to slip.", "method": "r²SCAN, with plane waves and PAW, in a fixed periodic cell of 136 sites, in which the faults lie 22 Å apart and the guest 8.8 Å from its images. The learned potential PET-MAD, which knows no charge, relaxed 15 starts, with the guest or its neighbours pushed off each site. r²SCAN relaxed every atom, from each ideal site, keeping each start's symmetry, with each atomic plane's centre held sideways. The plane waves faded out smoothly about a cutoff of 450 eV, with Gaussian smearing of 0.2 eV, and energies are taken to zero width. It was relaxed on 4×4×1 k-points, and its energy is on 7×7×2. The DFT code's search for lower electronic states ran on each final structure, on the coarser mesh, and included magnetic ones. PBEsol and RPBE repeated the main sites as single points on r²SCAN's structures, at 360 and 360 eV. The structures were scaled by 0.997 for PBEsol and 1.027 for RPBE, which brings the pure host to that functional's own volume. There is no spin–orbit coupling, and no vibration or temperature. Neighbours are listed out to 3.08 Å, or to 1.22 times the nearest one's distance if that is more.", "known_errors": "These segregation energies haven't been checked against measurements. Wider or longer cells, or denser k-meshes, moved the energies of ten substitutional solutes in nonmagnetic elemental metals by 0.005 eV (5%) on average, and at most by 0.02. Larger cells weren't tried in compounds. A search with three times the starts and no symmetry changed one of 13 cases drawn at random, none of them an interstitial, by over 0.01 eV. That was Ni in TiN, by 0.06, which can leave its site in several directions. A metal's expansion is an estimate, corrected by the finer mesh's stress and a guessed stiffness, and can differ by 0.05 Å from its relaxed structure's.", "segregation_energy_on_the_site_nearest_the_fault's_middle_eV": {"r2SCAN": 0.022, "PBEsol": -0.01, "RPBE": 0.009}, "agreement": "A method is within 0.01 of zero, so the sign is unsure. They span 0.032, or 234% of their mean size.", "lowest_site_near_the_fault": {"height_ang": -1.9, "segregation_energy_eV": {"r2SCAN": -0.09, "PBEsol": -0.097, "RPBE": -0.073}}, "sites": [{"height_ang": -0.75, "segregation_energy_eV": {"r2SCAN": 0.022, "PBEsol": -0.01, "RPBE": 0.009}, "r2SCAN": {"without_the_guest": {"neighbours_ang": "2 Cu at 2.328, 1 Cu at 2.465, 4 Cu at 2.476, 2 Cu at 2.528, 2 Cu at 2.932", "bader_charge_e": -0.02}, "neighbours_ang": "2 Cu at 2.349, 4 Cu at 2.503, 1 Cu at 2.526, 2 Cu at 2.577, 2 Cu at 2.868", "move_off_the_site_ang": 0.06, "bader_charge_e": 1.71, "segregation_on_the_coarser_mesh_eV": 0.013}}, {"height_ang": -1.9, "segregation_energy_eV": {"r2SCAN": -0.09, "PBEsol": -0.097, "RPBE": -0.073}, "r2SCAN": {"without_the_guest": {"neighbours_ang": "4 Cu at 2.476, 2 Cu at 2.528, 4 Cu at 2.551, 1 Cu at 2.557, 2 Cu at 2.932", "bader_charge_e": 0.01}, "neighbours_ang": "4 Cu at 2.494, 2 Cu at 2.539, 4 Cu at 2.580, 1 Cu at 2.606, 2 Cu at 2.891", "move_off_the_site_ang": 0.04, "bader_charge_e": 1.78, "segregation_on_the_coarser_mesh_eV": -0.101}}, {"height_ang": -3.21, "segregation_energy_eV": {"r2SCAN": -0.024}, "r2SCAN": {"without_the_guest": {"neighbours_ang": "1 Cu at 2.465, 1 Cu at 2.514, 4 Cu at 2.520, 2 Cu at 2.528, 4 Cu at 2.551", "bader_charge_e": 0.0}, "neighbours_ang": "1 Cu at 2.486, 5 Cu at 2.540, 2 Cu at 2.544, 4 Cu at 2.561", "move_off_the_site_ang": 0.01, "bader_charge_e": 1.77, "segregation_on_the_coarser_mesh_eV": -0.032}}, {"height_ang": -9.52, "segregation_energy_eV": {"r2SCAN": -0.009}, "r2SCAN": {"without_the_guest": {"neighbours_ang": "12 Cu at 2.529", "bader_charge_e": 0.0}, "neighbours_ang": "10 Cu at 2.543, 2 Cu at 2.549", "move_off_the_site_ang": 0.0, "bader_charge_e": 1.76, "segregation_on_the_coarser_mesh_eV": -0.012}}, {"height_ang": 10.78, "role": "the reference", "stands_at_eV": 0.0, "r2SCAN": {"without_the_guest": {"neighbours_ang": "12 Cu at 2.529", "bader_charge_e": 0.0}, "neighbours_ang": "12 Cu at 2.544", "move_off_the_site_ang": 0.0, "bader_charge_e": 1.76}}], "relaxation_volume_at_the_reference_from_the_cell's_pressure_r2SCAN_ang3": 2.5, "clean_fault_r2SCAN": {"energy_mJ_per_m2": 772, "expansion_along_the_normal_ang": 0.07, "volume_for_each_site_ang3": 11.47}, "perfect_crystal_r2SCAN": {"space_group": "Fm-3m (225)", "unstrained_cell_to_which_the_indices_refer": {"a_ang": 3.576, "b_ang": 3.576, "c_ang": 3.576, "alpha": 90.0, "beta": 90.0, "gamma": 90.0}, "bulk_modulus_at_fixed_shape_and_sites_GPa": 162}, "structures_r2SCAN": {"about": "The atoms are those nearest the guest, in Å from it, with z along the fault's normal.", "cell_ang": [[5.057, -7.151, 0.0], [5.057, 7.151, 0.0], [0.0, -1.788, 21.56]], "at_a_height_of_-0.75_ang": ["Al 0.000 0.000 0.000", "Cu 0.000 1.836 1.465", "Cu 0.000 -1.836 1.466", "Cu 1.271 1.782 -1.213", "Cu -1.271 1.782 -1.213", "Cu -1.270 -1.785 -1.213", "Cu 1.270 -1.785 -1.213", "Cu 0.000 -0.002 -2.526", "Cu 2.576 -0.002 -0.065", "Cu -2.576 -0.002 -0.065", "Cu 1.254 -0.001 2.579", "Cu -1.254 -0.001 2.579", "Cu 2.517 1.791 1.429", "Cu -2.517 1.791 1.429", "Cu -2.516 -1.793 1.429", "Cu 2.516 -1.793 1.429", "Cu 0.000 3.578 -0.074", "Cu 2.530 -0.001 -2.532", "Cu -2.530 -0.001 -2.532", "Cu 0.000 -3.581 -0.070", "Cu 0.000 1.795 3.915", "Cu 0.000 -1.796 3.915", "Cu 1.264 1.785 -3.777", "Cu -1.264 1.785 -3.777", "Cu -1.265 -1.789 -3.777", "Cu 1.265 -1.789 -3.777", "Cu 0.000 3.564 -2.539", "Cu 0.000 -3.568 -2.536", "Cu 3.798 1.796 -1.232", "Cu -3.798 1.796 -1.232"], "at_the_reference": ["Al 0.000 0.000 0.000", "Cu 2.543 0.000 0.000", "Cu -2.543 0.000 0.000", "Cu 1.272 -1.797 1.274", "Cu 1.271 -1.798 -1.275", "Cu 1.271 1.798 1.275", "Cu 1.272 1.797 -1.274", "Cu -1.272 -1.797 1.274", "Cu -1.271 -1.798 -1.275", "Cu -1.271 1.798 1.275", "Cu -1.272 1.797 -1.274", "Cu 0.000 0.000 -2.547", "Cu 0.000 0.000 2.547", "Cu 0.000 3.575 -0.001", "Cu 0.000 -3.575 0.001", "Cu 2.531 0.001 -2.536", "Cu 2.531 -0.001 2.536", "Cu -2.531 0.001 -2.536", "Cu -2.531 -0.001 2.536", "Cu -2.528 -3.576 0.000", "Cu -2.528 3.576 0.000", "Cu 3.796 -1.792 1.266", "Cu 3.796 1.792 -1.266", "Cu -3.796 -1.792 1.266", "Cu -3.796 1.792 -1.266", "Cu 0.000 -3.576 2.538", "Cu 0.000 3.576 -2.538", "Cu 0.000 3.577 2.537", "Cu 0.000 -3.577 -2.537", "Cu 1.263 -1.789 3.805"]}, "run_times": ["r²SCAN relaxation of the perfect crystal, in the DFT code (1 atoms): 12 s on 8 vCPUs (AMD EPYC).", "r²SCAN single points of the perfect crystal, in the DFT code (17 atoms): 338 s on 8 vCPUs (AMD EPYC).", "r²SCAN relaxations and single points along a slip, in the DFT code (17 atoms): 1,095 s on 16 vCPUs (AMD EPYC).", "a search of a guest's sites and forms on the learned potential PET-MAD (136 atoms): 33 s on 16 vCPUs (Intel Xeon).", "r²SCAN runs of the wide cell without a guest, in the DFT code, 2 runs (136 atoms): 130 to 1,100 s each on 16 vCPUs (AMD EPYC, Intel Xeon).", "r²SCAN relaxation and single point of a guest at one site, in the DFT code, 5 runs (136 atoms): 1,296 to 2,467 s each on 16 vCPUs (AMD EPYC, AMD EPYC 9755, Intel Xeon).", "PBEsol search for the perfect crystal's volume, in the DFT code (1 atoms): 4 s on 8 vCPUs (AMD EPYC).", "PBEsol single points on r²SCAN's structures, in the DFT code, 3 runs (136 atoms): 459 to 579 s each on 16 vCPUs (AMD EPYC, Intel Xeon).", "RPBE search for the perfect crystal's volume, in the DFT code (1 atoms): 6 s on 8 vCPUs (AMD EPYC).", "RPBE single points on r²SCAN's structures, in the DFT code, 3 runs (136 atoms): 441 to 710 s each on 16 vCPUs (AMD EPYC, Intel Xeon, Intel Xeon 6975P-C)."]}